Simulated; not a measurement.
{"material": "amorphous Ge₃₄Se₆₆", "family": "chalcogenide glasses", "design": {"Ge": 34, "As": 0, "Sb": 0, "Si": 0, "Ga": 0, "chalcogens": {"Se": 100}}, "nominal_atomic_percent": {"Ge": 34, "Se": 66.0}, "method": "One small cell of this glass, which a learned potential quenched from the melt. r²SCAN-D3 in the DFT code relaxed the atoms without spin, in a cell whose volume the potential had set, and HSE06 was run on the result. A gap lies between a cell's highest filled and lowest empty levels at Γ. The gap without tail states leaves about four orbitals per hundred atoms out of each band. The formation energy is from the elements' crystals, with no correction. The quench is many orders of magnitude faster than any real melt's, and the glass has no hydrogen or pores, so a deposited film may be denser or lighter. This composition may crystallise or unmix when it is really melted. In tests r²SCAN-D3 lowered the potential's resting cells by 20 to 75 meV/atom, so the potential's structures are approximate.", "check_against_measurements": "None of these values has been checked against measurements.", "atoms_in_the_cell": {"Ge": 27, "Se": 53}, "shows_crystalline_order": false, "formation_energy_ev_per_atom": -0.178, "r2scan_gap_ev": 1.233, "r2scan_gap_without_tail_states_ev": 1.826, "hse06_gap_ev": 1.774, "hse06_gap_without_tail_states_ev": 2.357, "relaxation": {"converged": true, "steps": 19, "energy_change_ev": -2.653, "largest_force_left_ev_per_angstrom": 0.051}, "structure_from_the_learned_potential": {"cubic_cell_side_angstrom": 13.697, "positions_angstrom": {"Ge": [[6.824, 6.077, 6.823], [8.877, 1.163, 6.962], [1.699, 13.322, 13.632], [5.287, 9.399, 0.138], [8.805, 6.624, 3.923], [9.153, 10.255, 0.704], [7.052, 11.96, 12.014], [6.965, 1.793, 12.518], [7.032, 1.755, 5.327], [0.772, 5.44, 5.225], [7.765, 3.865, 9.577], [7.907, 12.0, 5.093], [6.576, 9.98, 7.669], [6.154, 3.966, 3.953], [12.583, 10.499, 8.814], [11.62, 4.993, 3.142], [4.542, 12.435, 6.5], [11.704, 2.182, 8.115], [2.064, 2.765, 12.028], [1.095, 8.4, 4.565], [10.294, 9.915, 10.9], [1.374, 10.829, 6.902], [1.211, 3.705, 8.437], [2.039, 10.709, 1.697], [6.528, 8.036, 10.693], [8.728, 4.005, 1.13], [4.591, 3.15, 1.217]], "Se": [[4.898, 11.528, 12.88], [7.348, 8.808, 1.262], [5.209, 0.996, 6.719], [1.773, 6.495, 3.342], [11.304, 11.949, 10.222], [2.282, 12.716, 5.8], [10.224, 5.526, 0.045], [2.798, 9.121, 6.02], [9.489, 1.994, 9.261], [9.24, 10.116, 4.414], [13.413, 2.358, 12.151], [8.574, 12.481, 7.314], [8.679, 12.433, 13.627], [9.44, 3.932, 3.468], [11.39, 8.489, 9.321], [6.886, 0.225, 10.717], [2.968, 0.578, 11.83], [13.19, 0.528, 8.996], [10.819, 9.169, 13.084], [7.801, 10.204, 10.402], [6.323, 3.906, 7.679], [3.75, 9.069, 1.948], [9.088, 6.5, 6.395], [13.076, 3.693, 4.509], [12.701, 10.915, 6.484], [5.501, 1.072, 0.568], [9.137, 5.826, 9.63], [5.72, 11.0, 4.965], [5.598, 6.221, 4.814], [7.833, 0.171, 3.66], [3.975, 3.012, 3.489], [2.691, 4.126, 0.192], [10.423, 10.995, 2.618], [4.677, 7.819, 12.147], [1.513, 1.364, 8.157], [5.639, 7.583, 8.437], [2.542, 4.342, 10.297], [11.192, 7.266, 3.462], [1.155, 11.038, 13.198], [2.794, 12.951, 2.024], [2.485, 4.633, 6.649], [11.037, 1.43, 5.98], [4.693, 11.277, 8.551], [13.461, 0.978, 0.349], [1.22, 10.661, 9.274], [9.082, 2.007, 13.622], [12.236, 4.604, 0.896], [8.253, 6.7, 11.633], [12.608, 4.357, 8.406], [6.439, 4.829, 1.391], [0.226, 10.129, 3.192], [6.242, 3.773, 11.444], [13.343, 7.31, 6.165]]}}, "structure_relaxed_by_dft": {"cubic_cell_side_angstrom": 13.697, "positions_angstrom": {"Ge": [[6.371, 6.304, 6.596], [8.68, 1.108, 6.582], [1.844, 13.334, 13.597], [5.54, 9.538, 0.598], [8.468, 6.293, 3.755], [9.496, 10.363, 1.235], [7.707, 11.816, 12.3], [6.989, 1.707, 12.19], [6.65, 1.501, 5.132], [0.657, 5.525, 4.744], [7.381, 3.893, 9.143], [7.996, 11.708, 5.462], [6.71, 9.74, 8.135], [6.064, 4.342, 3.721], [13.049, 10.342, 9.376], [11.448, 5.035, 2.622], [4.683, 12.213, 7.083], [11.28, 2.579, 7.715], [1.957, 2.617, 11.664], [1.25, 8.466, 4.528], [10.912, 9.983, 11.614], [1.622, 10.501, 7.232], [0.869, 3.645, 7.929], [2.361, 10.984, 1.941], [6.013, 8.325, 10.994], [8.599, 4.24, 0.66], [4.647, 3.21, 0.898]], "Se": [[5.471, 11.483, 12.974], [7.692, 8.801, 1.402], [5.276, 0.759, 7.061], [1.858, 6.703, 3.074], [12.023, 11.93, 10.847], [2.502, 12.435, 6.23], [9.804, 6.131, 13.56], [2.873, 8.742, 6.221], [9.126, 2.158, 8.862], [9.303, 9.806, 4.839], [13.363, 2.227, 12.153], [8.953, 12.561, 7.435], [9.13, 12.513, 0.321], [9.452, 3.653, 2.836], [11.864, 8.407, 10.131], [7.384, 13.557, 10.771], [2.903, 0.428, 11.614], [12.553, 0.903, 8.809], [11.341, 9.333, 0.139], [8.568, 9.975, 11.072], [5.933, 4.051, 7.298], [4.218, 9.669, 2.575], [8.677, 6.555, 6.202], [13.097, 3.775, 3.777], [12.942, 10.677, 7.017], [5.699, 1.165, 0.409], [8.563, 5.8, 9.86], [5.896, 10.561, 5.754], [5.057, 6.451, 4.65], [7.602, 13.319, 3.823], [3.892, 3.198, 3.084], [2.94, 4.147, 13.227], [10.625, 10.883, 3.271], [4.643, 7.771, 13.034], [0.612, 1.371, 7.347], [5.311, 7.641, 8.252], [2.288, 4.064, 9.8], [10.782, 7.109, 3.402], [1.604, 10.965, 13.371], [2.826, 13.315, 2.075], [2.247, 4.56, 6.241], [10.734, 1.926, 5.56], [4.911, 11.166, 9.16], [0.121, 1.179, 0.486], [1.715, 10.345, 9.606], [9.117, 2.487, 12.832], [11.862, 5.085, 0.285], [7.069, 6.298, 11.636], [12.376, 4.646, 8.055], [6.336, 5.007, 1.092], [0.531, 10.42, 3.381], [5.772, 3.048, 10.666], [13.244, 7.343, 5.779]]}}, "run_times": ["a learned potential's quench at 0.5 K/ps in LAMMPS, 4 melts to a run, 4 runs (400 atoms): 6,774 to 6,803 s each on 4 vCPUs (AMD EPYC).", "a learned potential's quench of 6 small cells in LAMMPS (80 atoms): 229 s on 4 vCPUs (AMD EPYC).", "r²SCAN-D3 relaxation, 6 runs (79 to 80 atoms): 185 to 613 s each on 16 vCPUs (AMD EPYC).", "r²SCAN-D3 single point, 6 runs (79 to 80 atoms): 13 to 25 s each on 16 vCPUs (AMD EPYC, Intel Xeon).", "HSE06 single point, 6 runs (79 to 80 atoms): 43 to 56 s each on 16 vCPUs (AMD EPYC, Intel Xeon)."]}